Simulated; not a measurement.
{"subject": "Diffusion of S in place of Al, with one Al vacancy, along the coincidence interface of Al3Sc(111) with Si-terminated 3C-SiC(111)", "series": ["Vacancies, alone or with a guest, diffusing along the coincidence interface of Al3Sc(111) with Si-terminated 3C-SiC(111), in which the moving element changes", "Diffusion of S in place of Al, with one Al vacancy, along interfaces of Al3Sc (L12), in which the liner or cap changes"], "method": "Plane-wave PAW r²SCAN, at a cutoff of 390 eV, with no spin–orbit coupling, zero-point energy, tunnelling or entropy. The periodic cell has 200 sites and one defect, 11.6 Å from its images. Its size is fixed, as are the atoms at its second interface, 14.0 Å away through the Al3Sc and 10.4 Å on the other side. The perfect crystal's cell has 108 sites, and meshes that are about as dense. A learned potential proposed the defect's forms and the hops between them, some of several atoms at once, from 4.5 Å into the Al3Sc, where heights are negative, to 1.0 Å beyond the interface. The guest wasn't tried on the sites of the SiC or inside that, where it may lie lower. An optimiser of ours then relaxed on r²SCAN's forces the forms that might be lowest, and the forms and saddles of the lowest routes, aiming at 0.03 eV/Å, on 4 k-points and with a Gaussian smearing of 0.25 eV. Those runs had no spin. It passed by those of the host's hops that the potential, corrected by the case's DFT results, put about 0.3 eV or more under their route's top. Hops in which atoms pass from site to site in a ring round the cell, or that take an antisite about half its width from the rest of the defect, were left out. Each relaxed hop was traced from end to end, in steps that move no atom by more than about 1 Å, so a short one may have no points but its ends and its top. No frequencies were calculated. Each energy is a single point on 20 k-points, with a search for lower electronic states, extrapolated from a smearing of 0.15 eV. There the program solves a few k-points and interpolates to the rest, and the search's trials take a coarser mesh. The other methods are such single points on r²SCAN's deciding structures, on 20 k-points, scaled to their own volume of Al3Sc: PBEsol (390 eV, lengths × 0.9961) and RPBE (390 eV, lengths × 1.0128). Lengths, charges and moments are r²SCAN's. A route is a chain of hops that carries S on without end, at least partly along the named direction, and its migration barrier is its highest point over that defect's lowest form. A guest and its vacancy or extra atom travel together, within about half the cell's width, so routes on which they part are left out. Of the host's atoms only Al was sent from site to site, so forms and routes with antisites weren't sought, though any that turned up count. They could raise or lower the barrier. Each migration barrier counts from the lowest state in its own cell, so where the interface binds the mover it can have a higher one than the crystal and still carry more.", "known_errors": "In random cases without a gap, a second search, twice as hard and on another potential, changed the easiest direction's value by 0.03 eV on average (2% of the mean value), and by over 0.1 eV in 4 of 32, and the other direction's by 0.02 eV on average (1% of the mean value), and by over 0.1 eV in 3 of 32. In tests, mostly of metals' grain boundaries, a new search in a cell of about twice the area changed the easiest direction's value by 0.15 eV on average (8% of the mean value), and by over 0.1 eV in 7 of 12, and the other direction's by 0.13 eV on average (6% of the mean value), and by over 0.1 eV in 3 of 11. One ordered boundary or interface at 0 K isn't a real one, which is more disordered and has many routes. ", "lab_check": "This sort missed its lab check, of activation energies along wires' interfaces. Differences between liners or caps were off by 0.39 eV, or 128% of their measured size. Real liners and caps are often amorphous, and ours are crystals.", "clean_interface": {"method": "r²SCAN", "surface_cells_of_wire_and_partner": [4, 13], "angle_between_their_shortest_lattice_vectors_deg": 13.9, "wire_strain_percent": 0, "partner_principal_strains_percent": [4.1, 4.1], "wire_thickness_A": 14.0, "partner_thickness_A": 10.4, "wire_atoms_in_a_full_layer": 16, "wire_atoms_added_at_the_interface": 0, "wires_outer_layers": [{"atoms": 16, "spacing_from_the_partners_first_layer_A": 2.46}], "pairs_across_the_interface": {"Al-C": {"shortest_A": 3.12}, "Al-Si": {"shortest_A": 2.53, "within_2.78_A": {"pairs_per_nm2": 7.8, "mean_A": 2.61}}, "Sc-C": {"shortest_A": 3.06}, "Sc-Si": {"shortest_A": 2.69, "within_3.37_A": {"pairs_per_nm2": 6.1, "mean_A": 2.88}}}, "work_of_separation_J_m2": 2.43, "work_of_parting_one_layer_within_the_wire_J_m2": 2.27, "found_by": "learned potentials' searches over translations and the number of the wire's formula units, with the lowest forms relaxed in r²SCAN. The orientation and termination were chosen, and the interface was kept sharp."}, "doubts": ["Some of these results are doubtful; see the notes after them."], "in_the_perfect_crystal": [{"defect": "S in place of Al, with one Al vacancy", "searched": {"PET-MAD": {"starts": 32, "forms": 14, "paths": 42}, "r²SCAN": {"forms": 3, "paths": 3}}, "forms": [{"form": "A", "S": {"neighbours_A": {"Al": [2.57, 2.58, 2.66], "Sc": [2.76, 2.77, 2.85, 2.86]}, "next_atom_beyond_those_A": 3.38, "Voronoi_volume_A3": 18.8, "from_the_nearest_Al_site_A": 0.59, "Bader_charge_e": -1.63}, "emptiest_Al_site_before_it_was_emptied": {"neighbours_A": {"Sc": [2.89, 2.89, 2.89, 2.89], "Al": [2.89, 2.89, 2.89, 2.89, 2.89, 2.89, 2.89, 2.89]}, "next_atom_beyond_those_A": 4.09, "Voronoi_volume_A3": 17.1}, "nearest_atom_to_that_site_now_A": 2.48, "S_to_that_A": 2.48, "over_the_lowest_form_eV": {"r²SCAN": 0.0}}, {"form": "B", "S": {"neighbours_A": {"Al": [2.64, 2.64, 2.65, 2.65], "Sc": [2.78, 2.78, 2.83, 2.83]}, "next_atom_beyond_those_A": 3.35, "Voronoi_volume_A3": 16.9, "from_the_nearest_Al_site_A": 0.52, "Bader_charge_e": -1.7}, "emptiest_Al_site_before_it_was_emptied": {"neighbours_A": {"Sc": [2.89, 2.89, 2.89, 2.89], "Al": [2.89, 2.89, 2.89, 2.89, 2.89, 2.89, 2.89, 2.89]}, "next_atom_beyond_those_A": 4.09, "Voronoi_volume_A3": 17.1}, "nearest_atom_to_that_site_now_A": 2.85, "S_to_that_A": 4.1, "over_the_lowest_form_eV": {"r²SCAN": 0.64}}], "main_hops": [{"hop": 1, "between_forms": ["A", "A"], "atoms_that_move_A": [["S", 2.0]], "S_at_the_top": {"neighbours_A": {"Al": [2.42, 2.43], "Sc": [2.55, 2.56]}, "next_atom_beyond_those_A": 3.06, "Voronoi_volume_A3": 20.6, "Bader_charge_e": -1.56}, "top_over_its_two_ends_eV": {"r²SCAN": [0.39, 0.39]}, "top_over_the_lowest_form_eV": {"r²SCAN": 0.39}}, {"hop": 2, "between_forms": ["A", "B"], "atoms_that_move_A": [["Al", 2.94]], "Al_at_the_top": {"neighbours_A": {"Al": [2.51, 2.51, 2.78, 2.88], "Sc": [2.82, 2.82]}, "next_atom_beyond_those_A": 3.49, "Voronoi_volume_A3": 21.2, "Bader_charge_e": -0.81}, "top_over_its_two_ends_eV": {"r²SCAN": [1.4, 0.77]}, "top_over_the_lowest_form_eV": {"r²SCAN": 1.4}}], "lowest_route_in_any_direction": {"hops_in_a_repeat": 7, "repeat_A": 4.09, "highest_hop": 2, "migration_barrier_eV": {"r²SCAN": 1.4, "PBEsol": 1.35, "RPBE": 1.23}}}], "at_the_interface": [{"defect": "S in place of Al, with one Al vacancy", "searched": {"PET-MAD": {"starts": 192, "forms": 177, "paths": 280}, "r²SCAN": {"forms": 28, "paths": 21, "further_tops_looked_at": 42}}, "forms": [{"form": "A", "S": {"height_A": -0.87, "neighbours_A": {"Si": [2.21], "Al": [2.43], "Sc": [2.72, 2.77]}, "next_atom_beyond_those_A": 3.19, "Voronoi_volume_A3": 21.3, "from_the_nearest_Al_site_A": 0.69, "Bader_charge_e": -1.56}, "emptiest_Al_site_before_it_was_emptied": {"height_A": -1.22, "neighbours_A": {"Si": [2.79, 3.24, 3.29], "Al": [2.8, 2.86, 2.86, 2.87, 2.89, 3.05], "Sc": [2.82, 2.95, 2.97], "C": [3.12]}, "next_atom_beyond_those_A": 4.07, "Voronoi_volume_A3": 17.8}, "nearest_atom_to_that_site_now_A": 2.42, "S_to_that_A": 2.42, "over_the_lowest_form_eV": {"r²SCAN": 0.0}}, {"form": "B", "S": {"height_A": -1.61, "neighbours_A": {"Al": [2.53, 2.67, 2.83, 3.06], "Sc": [2.58, 2.63, 2.67], "Si": [3.09]}, "next_atom_beyond_those_A": 3.33, "Voronoi_volume_A3": 18.1, "from_the_nearest_Al_site_A": 0.66, "Bader_charge_e": -1.56}, "emptiest_Al_site_before_it_was_emptied": {"height_A": -1.23, "neighbours_A": {"Si": [2.73], "Sc": [2.83, 2.93, 2.94], "Al": [2.83, 2.86, 2.9, 2.9, 2.92, 2.96]}, "next_atom_beyond_those_A": 3.31, "Voronoi_volume_A3": 17.9}, "nearest_atom_to_that_site_now_A": 2.34, "S_to_that_A": 2.82, "over_the_lowest_form_eV": {"r²SCAN": 0.9}}, {"form": "C", "S": {"height_A": -1.73, "neighbours_A": {"Al": [2.54, 2.6, 2.61], "Sc": [2.63, 2.64, 2.73]}, "next_atom_beyond_those_A": 3.15, "Voronoi_volume_A3": 18.4, "from_the_nearest_Al_site_A": 0.69, "Bader_charge_e": -1.63}, "emptiest_Al_site_before_it_was_emptied": {"height_A": -1.2, "neighbours_A": {"Si": [2.53], "Al": [2.8, 2.85, 2.86, 2.94, 2.96, 3.01], "Sc": [2.89, 2.9, 3.0]}, "next_atom_beyond_those_A": 3.36, "Voronoi_volume_A3": 17.9}, "nearest_atom_to_that_site_now_A": 2.26, "S_to_that_A": 2.89, "over_the_lowest_form_eV": {"r²SCAN": 1.17}}], "main_hops": [{"hop": 1, "between_forms": ["one that isn't listed", "one that isn't listed"], "atoms_that_move_A": [["Al", 2.75], ["S", 1.22]], "S_at_the_top": {"height_A": -1.71, "neighbours_A": {"Al": [2.41, 2.58, 2.7, 2.88], "Sc": [2.6, 2.67, 2.68]}, "next_atom_beyond_those_A": 3.2, "Voronoi_volume_A3": 16.8, "Bader_charge_e": -1.75}, "top_over_the_lowest_form_eV": {"r²SCAN": 1.93}}, {"hop": 2, "between_forms": ["one that isn't listed", "one that isn't listed"], "atoms_that_move_A": [["Al", 3.2]], "Al_at_the_top": {"height_A": -1.17, "neighbours_A": {"Si": [2.66, 3.18, 3.3], "Sc": [2.79, 2.81, 2.96], "Al": [2.79, 2.9, 3.03, 3.37]}, "next_atom_beyond_those_A": 3.42, "Voronoi_volume_A3": 20.6}, "top_over_the_lowest_form_eV": {"r²SCAN": 2.01}}, {"hop": 3, "between_forms": ["B", "C"], "atoms_that_move_A": [["S", 2.61]], "S_at_the_top": {"height_A": -1.73, "neighbours_A": {"Al": [2.28, 2.44], "Sc": [2.41]}, "next_atom_beyond_those_A": 2.98, "Voronoi_volume_A3": 21.2, "Bader_charge_e": -1.52}, "top_over_its_two_ends_eV": {"r²SCAN": [1.12, 0.84]}, "top_over_the_lowest_form_eV": {"r²SCAN": 2.01}}], "lowest_route_along_[10-1]": {"highest_hop": 3, "migration_barrier_eV": {"r²SCAN": 2.01, "PBEsol": 1.83, "RPBE": 1.73}}, "lowest_route_along_[-12-1]": {"highest_hop": 3, "migration_barrier_eV": {"r²SCAN": 2.01, "PBEsol": 1.83, "RPBE": 1.73}}}], "result": {"in the perfect crystal": {"migration_barrier_eV": {"r²SCAN": 1.4, "PBEsol": 1.35, "RPBE": 1.23}}, "along [10-1]": {"migration_barrier_eV": {"r²SCAN": 2.01, "PBEsol": 1.83, "RPBE": 1.73}}, "along [-12-1]": {"migration_barrier_eV": {"r²SCAN": 2.01, "PBEsol": 1.83, "RPBE": 1.73}}, "segregation_energy_eV_negative_if_bound": {"r²SCAN": -2.28, "PBEsol": -1.75, "RPBE": -1.84}, "easiest_top_over_the_lowest_state_in_the_perfect_crystal_eV": {"r²SCAN": -0.27, "PBEsol": 0.08, "RPBE": -0.11}, "easiest_direction_less_the_perfect_crystal_eV": {"r²SCAN": 0.61, "PBEsol": 0.48, "RPBE": 0.5}, "agreement": "The methods agree on the sign. In r²SCAN, PBEsol and RPBE the migration barrier is higher along the interface. They span 0.13 eV, or 21% of the largest.", "with_the_segregation_energy_counted": {"about": "That difference plus the segregation energy is the change in the activation energy of the flux that this defect carries, while it's dilute and in equilibrium with the perfect crystal. A strongly bound one soon fills its sites, and then gains less. Another defect may carry more.", "easiest_direction_less_the_perfect_crystal_eV": {"r²SCAN": -1.67, "PBEsol": -1.27, "RPBE": -1.34}, "agreement": "The methods agree on the sign. In r²SCAN, PBEsol and RPBE that flux has a lower activation energy along the interface. They span 0.40 eV, or 24% of the largest."}, "log10_rates": {"about": "The common logarithm of (kT/h) exp(−E/kT), per second, with that migration barrier as E. The prefactor is assumed, and entropies and correlation are left out, so it may be off by a few powers of ten. It's for a defect that is already there.", "at_100_C": {"easiest direction": {"r²SCAN": -14.3, "PBEsol": -11.8, "RPBE": -10.5, "spread": 3.8}, "perfect crystal": {"r²SCAN": -6.0, "PBEsol": -5.3, "RPBE": -3.7, "spread": 2.3}}, "at_400_C": {"easiest direction": {"r²SCAN": -1.9, "PBEsol": -0.6, "RPBE": 0.2, "spread": 2.1}, "perfect crystal": {"r²SCAN": 2.7, "PBEsol": 3.0, "RPBE": 3.9, "spread": 1.2}}}}, "structures": {"of": "S in place of Al, with one Al vacancy, at the interface, relaxed in r²SCAN", "cell_A": [[11.5584, 0.0, 0.0], [-5.7792, 10.0099, 0.0], [-5.7792, 3.3366, 24.418]], "interface_at_z_A": 12.21, "symbols": "Sc Sc Sc Sc Si Si Si Si Si Si Si Si Si Si Si Si Si C C C C C C C C C C C C C Al Al Al Al Al Al Al Al Al Al Al Al Sc Sc Sc Sc Sc Sc Sc Sc Sc Sc Sc Sc Sc Sc Sc Sc Sc Sc Sc Sc Si Si Si Si Si Si Si Si Si Si Si Si Si C C C C C C C C C C C C C Si Si Si Si Si Si Si Si Si Si Si Si Si C C C C C C C C C C C C C Si Si Si Si Si Si Si Si Si Si Si Si Si C C C C C C C C C C C C C Al Al Al Al Al Al Al Al Al Al Al Al Al Al Al Al Al Al Al Al Al Al Al Al Al Al Al Al Al Al Al Al Al Al Al Al Al Al Al Al Al Al Al Al Al Al Al Al Al Al Al Al Al Al Al Al Al Al S", "lowest_form_A": [[-5.18, 3.93, 23.54], [-7.92, 8.92, 23.54], [0.69, 4.05, 23.54], [-2.21, 8.97, 23.66], [-7.99, 12.31, 20.99], [-5.74, 10.02, 20.95], [0.93, 3.04, 20.95], [-3.55, 7.73, 20.94], [-2.61, 10.75, 20.94], [4.05, 3.82, 20.98], [-1.35, 5.39, 20.95], [-0.47, 8.43, 20.94], [0.47, 11.5, 20.95], [-4.42, 4.65, 20.95], [1.76, 6.13, 20.98], [2.64, 9.21, 20.95], [-6.66, 6.95, 20.98], [-0.91, 3.6, 21.64], [-4.39, 11.3, 21.52], [2.26, 4.31, 21.63], [-2.21, 8.97, 21.46], [-1.26, 12.03, 21.52], [-6.19, 5.16, 21.63], [-0.03, 6.62, 21.52], [0.9, 9.69, 21.52], [-9.76, 12.78, 21.64], [-3.14, 5.92, 21.52], [3.08, 7.43, 21.63], [-7.51, 10.53, 21.64], [-5.33, 8.26, 21.52], [-3.39, 6.32, 23.55], [-2.06, 3.92, 23.54], [-6.55, 6.26, 23.64], [-6.66, 11.36, 23.54], [-5.06, 8.69, 23.52], [-9.47, 11.63, 23.54], [2.31, 6.57, 23.64], [3.39, 4.07, 23.64], [-0.54, 6.64, 23.52], [-1.02, 11.58, 23.52], [0.68, 9.27, 23.55], [-3.91, 11.32, 23.55], [-2.2, 8.93, 1.5], [0.74, 3.84, 1.47], [3.48, 8.93, 1.47], [6.52, 4.0, 1.47], [0.68, 7.21, 3.84], [3.6, 2.2, 3.83], [6.48, 7.23, 3.82], [9.37, 2.21, 3.83], [3.59, 5.5, 6.26], [0.7, 10.5, 6.25], [-2.18, 5.51, 6.27], [-5.05, 10.5, 6.21], [6.47, 3.77, 8.58], [3.64, 8.79, 8.62], [0.7, 3.8, 8.73], [-2.16, 8.8, 8.56], [-2.01, 2.12, 10.78], [-5.15, 7.13, 10.96], [3.59, 2.15, 10.98], [0.61, 7.12, 11.11], [-3.51, 7.71, 13.42], [-1.29, 5.43, 13.45], [-0.45, 8.59, 13.42], [0.84, 3.14, 13.52], [1.87, 6.23, 13.4], [2.64, 9.31, 13.47], [-2.74, 10.77, 13.4], [4.02, 3.9, 13.39], [4.87, 6.97, 13.45], [-5.86, 10.05, 13.41], [0.45, 11.62, 13.45], [-4.41, 4.67, 13.46], [-2.25, 2.36, 13.44], [-2.23, 9.02, 14.05], [0.04, 6.76, 13.99], [0.87, 9.83, 14.08], [2.23, 4.4, 14.0], [3.13, 7.5, 14.1], [-7.58, 10.55, 14.12], [4.41, 2.08, 14.0], [5.34, 5.17, 14.06], [-5.32, 8.24, 14.01], [-4.5, 11.33, 14.03], [7.54, 2.88, 14.11], [-3.07, 5.94, 14.08], [-0.88, 3.65, 14.12], [-3.09, 5.92, 15.96], [-0.89, 3.63, 15.98], [0.03, 6.73, 15.93], [-4.47, 11.32, 15.94], [2.23, 4.4, 15.93], [3.13, 7.48, 15.98], [-2.22, 9.01, 15.94], [-1.35, 12.08, 15.93], [5.34, 5.15, 15.96], [-5.32, 8.23, 15.94], [0.89, 9.8, 15.97], [-4.0, 2.85, 15.98], [-7.56, 10.55, 15.98], [-1.76, 7.21, 16.54], [0.46, 4.92, 16.55], [1.35, 7.99, 16.56], [2.66, 2.6, 16.54], [3.56, 5.67, 16.56], [-7.09, 8.74, 16.58], [-0.89, 10.29, 16.55], [5.76, 3.35, 16.56], [-4.88, 6.43, 16.55], [-4.0, 9.52, 16.53], [2.23, 11.06, 16.58], [-2.67, 4.13, 16.58], [-6.23, 11.84, 16.58], [-2.66, 4.11, 18.47], [-6.22, 11.82, 18.46], [0.45, 4.9, 18.45], [-3.99, 9.51, 18.44], [2.68, 2.58, 18.45], [3.56, 5.65, 18.47], [-1.77, 7.2, 18.44], [-0.88, 10.27, 18.44], [5.78, 3.33, 18.46], [-4.88, 6.43, 18.45], [1.34, 7.96, 18.46], [2.24, 11.05, 18.47], [-7.08, 8.74, 18.46], [-1.34, 5.39, 19.05], [0.89, 3.11, 19.06], [1.79, 6.16, 19.08], [-2.66, 10.8, 19.03], [4.01, 3.86, 19.08], [-6.66, 6.93, 19.08], [-0.43, 8.47, 19.03], [0.47, 11.54, 19.05], [-4.45, 4.61, 19.06], [-3.56, 7.71, 19.03], [2.7, 9.24, 19.07], [-7.99, 12.33, 19.09], [-5.76, 10.04, 19.06], [5.05, 1.44, 1.46], [0.64, 8.94, 1.47], [2.16, 1.37, 1.46], [2.11, 6.38, 1.53], [3.63, 3.92, 1.52], [-0.75, 6.4, 1.46], [-0.74, 1.38, 1.52], [-5.12, 8.94, 1.45], [7.86, 1.42, 1.53], [-3.61, 6.46, 1.46], [-2.17, 3.96, 1.53], [5.0, 6.46, 1.53], [2.12, 9.72, 3.85], [3.57, 7.21, 3.88], [-0.74, 9.72, 3.86], [5.04, 4.73, 3.87], [6.48, 2.22, 3.87], [2.15, 4.7, 3.88], [-3.64, 9.72, 3.85], [-2.18, 7.21, 3.86], [5.02, 9.71, 3.86], [-0.73, 4.7, 3.88], [0.71, 2.2, 3.85], [7.94, 4.73, 3.86], [5.04, 8.0, 6.23], [6.48, 5.5, 6.22], [2.14, 7.99, 6.26], [7.93, 3.0, 6.2], [3.6, 10.5, 6.21], [5.03, 3.0, 6.24], [-0.73, 8.0, 6.22], [0.7, 5.51, 6.28], [-3.62, 8.0, 6.21], [2.14, 3.01, 6.24], [-2.18, 10.52, 6.23], [-0.72, 3.01, 6.22], [-3.65, 6.29, 8.65], [-2.19, 3.79, 8.55], [5.03, 6.29, 8.61], [-0.69, 1.28, 8.51], [-5.05, 8.79, 8.58], [7.95, 1.27, 8.57], [2.14, 6.3, 8.66], [3.58, 3.8, 8.63], [-0.72, 6.31, 8.66], [5.06, 1.28, 8.63], [0.73, 8.8, 8.66], [2.17, 1.29, 8.6], [-1.07, 4.81, 10.99], [-3.76, 4.53, 11.0], [-3.61, 9.71, 10.91], [-2.33, 7.26, 10.98], [-6.41, 9.66, 10.91], [4.93, 4.59, 10.94], [6.57, 2.02, 10.95], [2.26, 9.62, 10.99], [3.55, 7.06, 11.07], [-0.69, 9.62, 10.96], [0.55, 3.03, 11.34]], "top_of_the_easiest_route_A": [[-5.18, 3.93, 23.54], [-7.92, 8.92, 23.54], [0.69, 4.05, 23.54], [-2.21, 8.97, 23.66], [-7.99, 12.31, 20.99], [-5.74, 10.02, 20.95], [0.93, 3.04, 20.95], [-3.55, 7.73, 20.94], [-2.61, 10.75, 20.94], [4.05, 3.82, 20.98], [-1.35, 5.39, 20.95], [-0.47, 8.43, 20.94], [0.47, 11.5, 20.95], [-4.42, 4.65, 20.95], [1.76, 6.13, 20.98], [2.64, 9.21, 20.95], [-6.66, 6.95, 20.98], [-0.91, 3.6, 21.64], [-4.39, 11.3, 21.52], [2.26, 4.31, 21.63], [-2.21, 8.97, 21.46], [-1.26, 12.03, 21.52], [-6.19, 5.16, 21.63], [-0.03, 6.62, 21.52], [0.9, 9.69, 21.52], [-9.76, 12.78, 21.64], [-3.14, 5.92, 21.52], [3.08, 7.43, 21.63], [-7.51, 10.53, 21.64], [-5.33, 8.26, 21.52], [-3.39, 6.32, 23.55], [-2.06, 3.92, 23.54], [-6.55, 6.26, 23.64], [-6.66, 11.36, 23.54], [-5.06, 8.69, 23.52], [-9.47, 11.63, 23.54], [2.31, 6.57, 23.64], [3.39, 4.07, 23.64], [-0.54, 6.64, 23.52], [-1.02, 11.58, 23.52], [0.68, 9.27, 23.55], [-3.91, 11.32, 23.55], [-2.26, 8.94, 1.49], [0.68, 3.85, 1.47], [3.42, 8.93, 1.46], [6.46, 4.01, 1.47], [0.58, 7.23, 3.84], [3.48, 2.22, 3.82], [6.37, 7.25, 3.83], [9.25, 2.23, 3.82], [3.42, 5.53, 6.27], [0.53, 10.52, 6.24], [-2.37, 5.56, 6.27], [-5.22, 10.54, 6.19], [6.26, 3.8, 8.6], [3.46, 8.83, 8.61], [0.44, 3.84, 8.61], [-2.39, 8.88, 8.59], [-2.38, 2.15, 10.74], [-5.34, 7.18, 11.0], [3.35, 2.1, 11.0], [0.43, 7.09, 11.14], [-3.44, 7.68, 13.41], [-1.24, 5.41, 13.43], [-0.38, 8.58, 13.46], [1.05, 3.16, 13.4], [1.9, 6.18, 13.46], [2.7, 9.32, 13.46], [-2.55, 10.76, 13.41], [4.1, 3.88, 13.47], [4.91, 6.94, 13.45], [-5.78, 10.01, 13.38], [0.53, 11.63, 13.48], [-4.35, 4.65, 13.47], [-2.12, 2.34, 13.42], [-2.16, 8.99, 14.06], [0.09, 6.73, 13.98], [0.94, 9.83, 14.1], [2.35, 4.42, 14.11], [3.17, 7.49, 14.08], [-7.5, 10.54, 14.11], [4.52, 2.08, 14.08], [5.41, 5.16, 14.09], [-5.26, 8.21, 13.99], [-4.38, 11.3, 13.95], [7.64, 2.87, 14.11], [-3.0, 5.92, 14.08], [-0.75, 3.63, 14.04], [-3.04, 5.91, 15.96], [-0.8, 3.62, 15.94], [0.07, 6.71, 15.94], [-4.39, 11.31, 15.9], [2.3, 4.4, 15.99], [3.18, 7.47, 15.98], [-2.17, 9.0, 15.95], [-1.28, 12.08, 15.97], [5.4, 5.14, 15.98], [-5.27, 8.21, 15.93], [0.94, 9.79, 15.98], [-3.93, 2.84, 15.98], [-7.5, 10.54, 15.97], [-1.71, 7.2, 16.55], [0.51, 4.92, 16.56], [1.39, 7.98, 16.56], [2.71, 2.58, 16.55], [3.62, 5.67, 16.59], [-7.04, 8.73, 16.57], [-0.84, 10.28, 16.56], [5.83, 3.35, 16.58], [-4.83, 6.42, 16.56], [-3.95, 9.51, 16.52], [2.29, 11.05, 16.58], [-2.6, 4.12, 16.57], [-6.16, 11.83, 16.55], [-2.62, 4.1, 18.46], [-6.18, 11.82, 18.45], [0.47, 4.9, 18.46], [-3.96, 9.51, 18.43], [2.7, 2.57, 18.45], [3.6, 5.65, 18.48], [-1.74, 7.19, 18.44], [-0.85, 10.26, 18.45], [5.82, 3.33, 18.47], [-4.85, 6.42, 18.46], [1.37, 7.96, 18.46], [2.27, 11.04, 18.47], [-7.06, 8.73, 18.46], [-1.32, 5.38, 19.05], [0.92, 3.1, 19.06], [1.82, 6.16, 19.08], [-2.63, 10.79, 19.04], [4.04, 3.85, 19.08], [-6.63, 6.93, 19.09], [-0.4, 8.46, 19.04], [0.5, 11.54, 19.06], [-4.41, 4.61, 19.07], [-3.53, 7.71, 19.03], [2.72, 9.24, 19.07], [-7.96, 12.32, 19.09], [-5.74, 10.03, 19.05], [5.0, 1.45, 1.45], [0.58, 8.94, 1.46], [2.1, 1.38, 1.45], [2.04, 6.39, 1.52], [3.58, 3.93, 1.52], [-0.81, 6.4, 1.46], [-0.8, 1.39, 1.52], [-5.18, 8.94, 1.44], [7.8, 1.43, 1.52], [-3.67, 6.47, 1.47], [-2.23, 3.98, 1.53], [4.94, 6.47, 1.53], [2.01, 9.74, 3.84], [3.46, 7.23, 3.87], [-0.84, 9.74, 3.84], [4.93, 4.74, 3.88], [6.36, 2.25, 3.86], [2.04, 4.73, 3.86], [-3.75, 9.74, 3.84], [-2.3, 7.23, 3.86], [4.9, 9.73, 3.85], [-0.85, 4.73, 3.87], [0.59, 2.22, 3.84], [7.82, 4.75, 3.86], [4.88, 8.02, 6.23], [6.3, 5.54, 6.24], [1.99, 8.02, 6.25], [7.75, 3.03, 6.2], [3.42, 10.52, 6.19], [4.86, 3.02, 6.25], [-0.9, 8.03, 6.24], [0.54, 5.54, 6.25], [-3.8, 8.04, 6.22], [1.97, 3.07, 6.19], [-2.32, 10.51, 6.18], [-0.91, 3.05, 6.19], [-3.85, 6.38, 8.67], [-2.41, 3.85, 8.54], [4.83, 6.32, 8.63], [-0.96, 1.32, 8.46], [-5.28, 8.82, 8.56], [7.73, 1.29, 8.55], [1.92, 6.33, 8.67], [3.34, 3.86, 8.69], [-0.95, 6.38, 8.64], [4.86, 1.3, 8.64], [0.53, 8.82, 8.68], [2.05, 1.42, 8.39], [-1.19, 4.78, 10.92], [-3.96, 4.61, 10.98], [-2.5, 7.23, 10.97], [-6.57, 9.77, 10.9], [4.75, 4.61, 11.0], [6.33, 2.03, 10.96], [1.73, 4.54, 11.16], [2.08, 9.59, 11.01], [3.4, 7.07, 11.03], [-0.92, 9.63, 11.07], [1.3, 0.94, 10.48]]}, "notes_on_the_results": {"doubts": ["At the interface a lone Al vacancy's lowest form has antisites in r²SCAN. Those weren't sought systematically beside the guest, so the pair may be only metastable, and its values don't compare with that vacancy's."]}, "run_times": ["search for forms and paths on the learned potential PET-MAD (199 atoms): 3,518 s on 16 vCPUs (AMD EPYC).", "r²SCAN relaxations of forms, paths and saddles in the DFT code, 18 runs (199 atoms): 11 to 227 s each on one H100.", "force constants on the learned potential PET-MAD, from which DFT's optimiser starts, 14 runs (199 atoms): 50 to 424 s each on 8 vCPUs (AMD EPYC, Intel Xeon).", "search for forms and paths on the learned potential PET-MAD, 13 runs (107 to 199 atoms): 2 to 892 s each on 8 vCPUs (AMD EPYC, Intel Xeon).", "r²SCAN single point, with a search for lower electronic states, in the DFT code, 6 runs (199 atoms): 33 to 35 s each on one H100.", "PBEsol stresses of the perfect crystal, for its lattice, in the DFT code (4 atoms): 5 s on 16 vCPUs (AMD EPYC).", "PBEsol single point, with a search for lower electronic states, in the DFT code, 3 runs (199 atoms): 23 to 33 s each on one H100.", "RPBE stresses of the perfect crystal, for its lattice, in the DFT code (4 atoms): 5 s on 16 vCPUs (AMD EPYC).", "RPBE single point, with a search for lower electronic states, in the DFT code, 3 runs (199 atoms): 23 to 24 s each on one H100.", "r²SCAN single point, with a search for lower electronic states, in the DFT code (200 atoms): 32 s on one H200.", "PBEsol single point, with a search for lower electronic states, in the DFT code (200 atoms): 20 s on one H200.", "RPBE single point, with a search for lower electronic states, in the DFT code (200 atoms): 20 s on one H200.", "r²SCAN relaxations of forms, paths and saddles in the DFT code, 4 runs (107 atoms): 151 to 754 s each on 8 vCPUs (AMD EPYC 9755).", "r²SCAN single point, with a search for lower electronic states, in the DFT code, 5 runs (107 to 108 atoms): 275 to 383 s each on 8 vCPUs (AMD EPYC, AMD EPYC 9755, Intel Xeon 6975P-C).", "PBEsol single point, with a search for lower electronic states, in the DFT code, 3 runs (107 to 108 atoms): 106 to 144 s each on 8 vCPUs (AMD EPYC, AMD EPYC 9755, Intel Xeon 6975P-C).", "RPBE single point, with a search for lower electronic states, in the DFT code, 3 runs (107 to 108 atoms): 113 to 128 s each on 8 vCPUs (AMD EPYC, AMD EPYC 9755, Intel Xeon 6975P-C)."]}